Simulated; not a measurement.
{"series": "Adsorption of HfCl4 on bare HfO₂", "what_changes": "its form and face", "about": "These values are gathered from the members' own records, and the series may have further members that aren't given here. A pair of members is compared in the methods that have both. The methods disagree on it if two put it in opposite orders, each by more than any stated margin, and it's otherwise too close to tell if one is within that margin. Signs are counted likewise. A percentage is null where the mean size is within the margin. Agreement between methods doesn't show that they're right.", "quantities": [{"quantity": "adsorption energy, in eV", "methods_and_checks": ["Plane-wave PAW DFT, with one adsorbate in a periodic slab's cell. A learned potential proposed the poses, r²SCAN+rVV10 relaxed the best, and the other functionals took its lowest structure, which they relaxed again on metals and left as it was elsewhere, so another form may be lower in them. Each value is for the lowest structure found in which the adsorbate stays whole, counted from the clean slab and the free adsorbate, and is negative for binding. A member that reacted in every start, or in effect in its lowest structure, is missing. Reactions weren't searched for and no barrier was calculated, so a member with no remark on a lower product may be only metastable too. Members can also differ in their cell, as each one's coverage shows, and unlike surfaces in their slab's thickness and in how fully they're ended."], "members": [{"member": "bare monoclinic HfO₂(-111)", "note": "0.8 per nm²; Hf bonded to the surface's O at 1.99 Å, with 1 Hf–Cl bond much stretched; its class is unchecked against measurements; its own record has a doubt", "r²SCAN+rVV10": -3.48, "rev-vdW-DF2": -2.89, "RPBE-D3": -2.49, "HSE06-D3": -3.72, "ωB97M-V": -3.75}, {"member": "bare monoclinic HfO₂(001)", "note": "0.9 per nm²; Hf bonded to the surface's O at 1.98 Å, with 1 Hf–Cl bond much stretched, with 2 Hf–O bonds of the slab opened; counted from a metastable form of the clean slab; its class is unchecked against measurements; its own record has a doubt", "r²SCAN+rVV10": -4.39, "rev-vdW-DF2": -3.63, "RPBE-D3": -3.02, "HSE06-D3": -4.66, "ωB97M-V": -4.61}, {"member": "bare amorphous HfO₂", "note": "0.8 per nm²; Hf bonded to the surface's O at 2.04 Å, with 1 Hf–Cl bond much stretched; the search also met a lower product of a reaction, at -3.98 eV in r²SCAN+rVV10; its class is unchecked against measurements; its own record has a doubt", "r²SCAN+rVV10": -3.71, "rev-vdW-DF2": -3.18, "RPBE-D3": -2.88, "HSE06-D3": -3.98, "ωB97M-V": -3.96}], "agreement": {"margin": 0.05, "all methods": {"on_each_member's_sign": {"agree": 3, "disagree": 0}, "on_each_pair's_order": {"agree": 3, "disagree": 0}}, "rev-vdW-DF2 against r²SCAN+rVV10": {"on_each_member's_sign": {"agree": 3, "disagree": 0}, "on_each_pair's_order": {"agree": 3, "disagree": 0}, "mean_difference": 0.627, "mean_absolute_difference_as_percent_of_the_mean_size": 16.2, "mean_absolute_difference_in_changes_between_members_as_percent_of_their_mean_size": 25.3}, "RPBE-D3 against r²SCAN+rVV10": {"on_each_member's_sign": {"agree": 3, "disagree": 0}, "on_each_pair's_order": {"agree": 3, "disagree": 0}, "mean_difference": 1.06, "mean_absolute_difference_as_percent_of_the_mean_size": 27.5, "mean_absolute_difference_in_changes_between_members_as_percent_of_their_mean_size": 59.3}, "HSE06-D3 against r²SCAN+rVV10": {"on_each_member's_sign": {"agree": 3, "disagree": 0}, "on_each_pair's_order": {"agree": 3, "disagree": 0}, "mean_difference": -0.26, "mean_absolute_difference_as_percent_of_the_mean_size": 6.7, "mean_absolute_difference_in_changes_between_members_as_percent_of_their_mean_size": 3.3}, "ωB97M-V against r²SCAN+rVV10": {"on_each_member's_sign": {"agree": 3, "disagree": 0}, "on_each_pair's_order": {"agree": 3, "disagree": 0}, "mean_difference": -0.247, "mean_absolute_difference_as_percent_of_the_mean_size": 6.4, "mean_absolute_difference_in_changes_between_members_as_percent_of_their_mean_size": 5.5}}}]}